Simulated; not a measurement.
{"what": "One Br atom of 25 eV hits Si(100)-(2×1), with one Br on each dimer atom, along the normal, as an ion from a plasma would", "aimed_at": "point 1 of an evenly scattered sequence", "series": "Other records change one of the energy, the projectile, the angle, the aim and the surface.", "method": "Born–Oppenheimer dynamics on r²SCAN forces from plane-wave PAW DFT in VASP, at a cutoff of 400 eV, with the PAW files Si_GW, H_GW and Br_GW, the Γ point, Gaussian smearing of 0.08 eV and no dipole correction. Our script moved the atoms by velocity Verlet, with a varying time step. The slab was relaxed in r²SCAN, to forces of 0.04 eV/Å, and starts at rest, with no thermal or zero-point motion. The Br arrives as a neutral atom with 25 eV far from the surface, and stands for an ion that has been neutralised on its way in. It starts spin-polarised, and the total spin is free to change. The atoms at the slab's back are on weak springs, with friction and a mass of at least 16 daltons, so that they take up the shock as a deep solid would. Atoms over 6.1 Å to the side of the first contact have a weaker friction, which takes up what would have spread sideways, unless the projectile has touched them or they're off their sites. Spin-polarised states are tried as atoms come loose. They're also tried every 70 steps while a bond is broken. From 500 fs on, up to 32 more trials come every four steps while a recoil of B, C, N, O, S, Se, Mo or W that has been torn from its bonds has no moment, or has come back with a high spin (when a lower one is tried), and up to 20 of them every ten steps while a bond is broken and there's no spin. A torn recoil counts as loose. If a trial's state is lower, and the atom or group that gains the moment is loose, that gets the difference back as motion, having been pulled back by too high a state. Otherwise the difference is lost. Whatever comes clear of the slab is taken out of the cell, and its energy is corrected for the rest of its way by calculating it and the slab apart. The run ends 60 fs after the last atom had 1 eV or was on its way out, or at a limit of time or steps. It goes on for up to 510 fs after the hardest collision while a halogen, or a projectile heavier than He, is driven in and most of the energy is potential, since it may then rebound. If a bond has changed, an atom other than H is over 2 Å from its place, or the slab has gained or lost an atom, it's then relaxed with its back held, which is a sudden quench.", "surface": "The slab was cut from the bulk crystal, with 7 atomic layers and an H-capped back. The lowest 2 layers and their H are held. For this impact it was repeated sideways, to 2 times the area and thickened by 2.7 Å of its crystal. The cell is Si₁₄₄Br₁₆H₃₂, over 236 Å², and 13.7 Å thick. Here only 64 atoms count as its back, and the rest are free.", "known_errors": "This is one trajectory, and no yield or mean. The first collision changes smoothly with the aim and the energy, but what leaves and what damage stays can change wholly with a shift of a few tenths of an Å, as a real surface's vibrations would bring. The surface is undamaged, where one under a plasma is soon disordered. The electrons stay in their ground state, so an ion's neutralisation energy and any heating of the electrons are left out. Along the part of its path that lies no more than 1 Å outside the slab, Lindhard and Scharff's formula puts the projectile's loss to them at 1.2 eV (5% of its energy), which is only a rough guide for so slow an atom. The usual cells' sizes and frictions were tested with the learned potential NEP89 and a ZBL repulsion, on 780 impacts of Ar at 25 to 75 eV on 13 surfaces, against cells of about 800 to 1,500 atoms, which for the amorphous ones were wider but no deeper. The projectile's fate was the same in 97%, and the energy that it kept differed by a mean 0.4% of the impact's. Where either cell lost an atom off its top, both lost as many in about 70%. The counts of broken bonds differed by 28% of their mean. This sort of impact hasn't been checked against measurements.", "depths": "Depths count down from the host's top, which is the highest atom of its own elements in the slab at rest, outside any loose molecule, and are negative above that. Bonds are judged by distance.", "first_atoms_near_the_line_of_flight_in_r²SCAN": [{"atom": "Br", "depth_Å": -2.1, "off_the_line_by_Å": 0.93, "bonded_to": "1 Si", "its_shortest_bond_Å": 2.22, "Bader_charge_e": -0.65}, {"atom": "Si", "depth_Å": 0.0, "off_the_line_by_Å": 0.7, "bonded_to": "3 Si and 1 Br", "its_shortest_bond_Å": 2.22, "Bader_charge_e": 0.69}, {"atom": "Si", "depth_Å": 1.2, "off_the_line_by_Å": 1.33, "bonded_to": "4 Si", "its_shortest_bond_Å": 2.35}, {"atom": "Si", "depth_Å": 2.69, "off_the_line_by_Å": 1.8, "bonded_to": "4 Si", "its_shortest_bond_Å": 2.33}], "outcome_in_r²SCAN": "The Br is reflected, and keeps 0.22 eV (0.9% of its energy). Nothing else leaves within 674 fs. No bond is left broken or new.", "the_trajectory_in_r²SCAN": {"fs": 674, "steps": 265, "the_projectile's_greatest_depth_Å": -0.45, "its_closest_approaches_Å": {"Br": 1.7, "Si": 2.02}, "falls_to_a_lower_electronic_state": ["0.15 eV at 608 fs"], "what_came_clear": [{"what": "Br", "through": "the top", "clear_after_fs": 548, "kinetic_energy_far_away_eV": 0.22, "degrees_from_the_normal": 46, "turned_by_degrees": 134, "cost_of_the_rest_of_its_way_when_taken_out_eV": 0.57}], "greatest_kinetic_energy_of_one_of_the_slab's_atoms_eV": {"Si": {"in_the_trajectory": 2.06, "from_a_head-on_collision_of_two_free_atoms": 19.24}, "Br": {"in_the_trajectory": 13.55, "from_a_head-on_collision_of_two_free_atoms": 25.0}}, "where_the_energy_is_at_the_end_eV": {"the_motion_of_all_that_left": 0.22, "the_motion_of_all_that_stayed": 7.36, "potential_energy": 7.43, "taken_up_by_friction": 9.97, "lost_in_changes_of_electronic_state": 0.15, "lost_by_the_total's_error": -0.13}, "some_steps": {"columns": ["fs", "the projectile's depth, Å", "its kinetic energy, eV", "its nearest atom, Å", "the slab's kinetic energy, eV", "the potential energy, eV"], "rows": [[1.2, -6.01, 25.22, "Br 4.02", 0.0, -0.22], [9.2, -5.38, 25.26, "Br 3.41", 0.0, -0.27], [17.3, -4.75, 25.25, "Br 2.81", 0.0, -0.26], [25.4, -4.12, 24.14, "Br 2.23", 0.02, 0.83], [34.1, -3.5, 16.6, "Br 1.76", 1.14, 7.28], [37.0, -3.33, 12.78, "Br 1.70", 3.26, 9.01], [45.9, -2.97, 9.51, "Br 1.99", 12.06, 3.39], [58.8, -2.57, 9.44, "Br 2.86", 14.05, 1.46], [124.1, -0.81, 1.82, "Si 2.08", 12.01, 11.08], [268.8, -2.08, 2.3, "Si 2.80", 7.76, 12.6], [367.8, -3.91, 0.99, "Br 3.88", 7.32, 12.7], [535.8, -6.18, 0.8, "Br 4.21", 7.89, 9.04], [577.8, null, null, null, 7.55, 9.18], [661.8, null, null, null, 6.99, 8.09]]}}, "the_hardest_collision": {"about": "The step with the greatest force on the projectile, before anything had left. Its potential energy counts from the slab at rest and the projectile far away, and is a single point in each method on r²SCAN's structures. ", "fs": 37.0, "depth_Å": -3.33, "nearest_atom": "Br", "distance_Å": 1.7, "r²SCAN_force_eV_per_Å": 36.8, "the_projectile's_kinetic_energy_eV": 12.78, "potential_energy_eV": {"r²SCAN": 9.01, "r²SCAN+rVV10": 8.85, "PBEsol": 8.16, "RPBE": 9.38}, "the_methods'_spread": "1.22 eV, which is 5% of the impact's energy", "potential_energy_in_tests_eV": {"r²SCAN with a cutoff of 600 eV": 9.01}}, "starting_structure": {"about": "36 atoms at and beneath the first contact, relaxed in r²SCAN. All places are in Cartesian Å, with x and y from the aim, and z from the host's top. The line of flight crosses x = y = 0 at z = 4.09.", "cell": [[10.872, 10.872, 0.0], [-10.872, 10.872, 0.0], [0.0, 0.0, 27.7]], "r²SCAN_gap_on_these_k-points_eV": 1.2, "atoms": ["Br 0.93 0.06 2.10", "Br -1.79 -2.66 2.10", "Br -1.81 2.79 2.10", "Br 3.63 -2.65 2.10", "Br -4.53 0.07 2.10", "Br 3.64 2.78 2.10", "Br 0.91 -5.36 2.10", "Br 0.91 5.51 2.10", "Si 0.41 0.57 0.00", "Si -1.30 2.28 -0.01", "Si -2.31 -2.15 0.00", "Si -4.01 -0.44 -0.01", "Si 3.13 3.29 0.00", "Si 1.42 5.00 -0.01", "Si 4.14 -3.16 -0.01", "Si 1.42 -5.87 -0.01", "Si -0.51 -1.23 -1.20", "Si 2.21 1.49 -1.20", "Si -3.23 -3.94 -1.20", "Si -3.09 1.36 -1.21", "Si -0.38 4.08 -1.21", "Si 2.34 -4.08 -1.21", "Si 5.06 -1.36 -1.21", "Si -5.81 -1.36 -1.21", "Si 0.91 -2.65 -2.45", "Si 3.63 0.07 -2.45", "Si -4.52 2.79 -2.45", "Si -1.80 -5.37 -2.45", "Si -1.80 0.06 -2.69", "Si 0.92 2.78 -2.69", "Si -4.52 -2.66 -2.69", "Si 2.28 -1.29 -3.84", "Si -0.44 -4.01 -3.84", "Si -0.44 1.42 -4.02", "Si -3.16 -1.30 -4.02", "Si 0.95 0.03 -5.29"]}, "run_times": ["r²SCAN relaxation in VASP (192 atoms): 1,240 s on 32 vCPUs (AMD EPYC).", "single points of a free atom or molecule in VASP, in several spin states (r²SCAN), 2 runs (1 atoms): 69 s each on 16 vCPUs (AMD EPYC).", "a leg of a r²SCAN trajectory in VASP, 14 runs (193 atoms): 6,954 to 10,152 s each on 32 vCPUs (AMD EPYC, Intel Xeon).", "single points in VASP (r²SCAN, r²SCAN+rVV10, PBEsol, RPBE), 2 runs (192 to 193 atoms): 563 to 575 s each on 32 vCPUs (AMD EPYC, Intel Xeon).", "single points of a free atom or molecule in VASP, in several spin states (r²SCAN, r²SCAN+rVV10, PBEsol, RPBE) (1 atoms): 70 s on 16 vCPUs (AMD EPYC).", "r²SCAN relaxation in VASP, after an impact (192 atoms): 8,459 s on 32 vCPUs (AMD EPYC).", "r²SCAN single point in VASP, with Bader's charges by critic2 (192 atoms): 284 s on 32 vCPUs (AMD EPYC).", "single point in VASP (r²SCAN), 2 runs (192 to 193 atoms): 400 to 567 s each on 32 vCPUs (Intel Xeon)."]}